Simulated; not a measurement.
{"material": "P4₁2₁2 TeO₂(110) on F-43m GaP(111)B", "family": "junctions of semiconductors and insulators", "design": {"substrate": "GaP", "film": "TeO2", "fit": 1}, "method": "One abrupt interface between two stoichiometric slabs in vacuum, at 0 K, with the film strained to the substrate. Indices are on the axes of each space group's standard setting. Each crystal was relaxed beforehand in r²SCAN+rVV10 in VASP. The learned potential PET-MAD ranked its faces and endings, and with D3 chose the arrangement, and but for magnetic metals and some other magnets set the film's thinning and inner displacements and each slab's far face, which DFT holds as they are. r²SCAN+rVV10 in our DFT code (PAW, 480 eV, dipole correction) relaxed up to 6 Å on each side of the interface, and the same atoms of each slab alone, for up to three pairs of endings. The values are those of the pair with the highest work of separation less the cost of its two cuts, which is the potential's less what the bare slabs gain in DFT. Band edges are those of the unstrained bulk crystals in HSE06, plus any spin–orbit shift from r²SCAN in VASP, lined up by the atoms' potentials in each slab's middle, and followed to the interface along any field there.", "check_against_measurements": {"summary": "The valence offsets were compared with published measurements on 103 pairs, whatever face was measured, and the conduction offsets on 40, many of them derived from measured gaps. They were 0.91 and 0.93 eV off (root mean square). Half of the valence offsets were within 0.38 eV, but 19 missed by over 1 eV, and the worst by 3.9 eV. Sorted afterwards, those with a face that is said to be made neutral by a partly filled plane, or with a warning of a field, did no better than predicting no change, and those with a gap of over 6 eV were about 1.2 eV off. The work and the dipole are unchecked. About a fifth of the library was added after this comparison: most of its magnets, ordered alloys and semimetals, every crystal of over 24 atoms, and those with Pr, Nd or a noble gas.", "properties": {"valence offset": {"bar": "missed, with a mean error in a change of 0.92 eV, against a bar of 0.35 and 1.76 for predicting no change", "least_change_taken_as_resolved": "0.95 eV"}, "conduction offset": {"bar": "missed, with a mean error in a change of 0.70 eV, against a bar of 0.35 and 1.42 for predicting no change", "least_change_taken_as_resolved": "0.95 eV"}}}, "known_limit": "Our DFT code often warns that a k-mesh, which is shifted off Γ, lacks the crystal's symmetry. For 107 bulk crystals with that warning, the HSE06 gaps were within 0.1 eV of VASP's. Its effect on the slabs is untested.", "warnings": ["Nothing tests how far the two crystals would react in time, or whether this interface could be grown. Other faces, endings or oxygen contents can give very different values."], "caution": "Some of these results are doubtful; see the notes after them.", "substrate": {"formula": "GaP", "space_group": "F-43m", "lattice_lengths_A": [5.434, 5.434, 5.434], "face": "(111)B", "cells_in_the_ending": 4, "outer_planes_before_relaxing": "Ga, P₄ at 2.4 Å", "on_the_relaxed_bare_face": "each element's outermost atom lies at a depth of 0.0 Å for Ga and 0.9 Å for P", "hse06_gap_eV": 2.21, "r2scan_rvv10_gap_without_spin_orbit_coupling_eV": 1.79, "spin_orbit_coupling_included": true, "bare_ionisation_energy_eV": 5.19, "bare_electron_affinity_eV": 2.98}, "film": {"formula": "TeO2", "space_group": "P4_12_12", "lattice_lengths_A": [4.776, 4.776, 7.6], "face": "(110)", "cells_in_the_ending": 1, "outer_planes_before_relaxing": "O, Te₂ at 0.5 Å, O at 0.8 Å, O₂ at 1.7 Å (the cut goes through a plane of TeO₂, and leaves it partly filled, with O)", "on_the_relaxed_bare_face": "each element's outermost atom lies at a depth of 0.0 Å for O and 0.8 Å for Te", "note": "The lattice lengths are the unstrained crystal's, and the bare levels the strained film's.", "hse06_gap_eV": 4.13, "r2scan_rvv10_gap_without_spin_orbit_coupling_eV": 3.46, "spin_orbit_coupling_included": true, "bare_ionisation_energy_eV": 6.64, "bare_electron_affinity_eV": 2.52}, "fit": "2 cells of TeO₂(110) on 8 of GaP(111)B, with [001] along [10-1], in 102.3 Å² and 272 atoms; the film is strained by +1.1% and −1.5% in the plane and −0.3% along its normal", "values": {"valence_offset_eV": -2.2, "conduction_offset_eV": -0.28, "work_of_separation_J_per_m2": 1.21, "shortest_distance_across_A": 1.83, "interface_dipole_eV": -0.74, "alignment": "staggered (type II), with the lower conduction edge in TeO₂ and the higher valence edge in GaP"}, "standard_errors": {}, "definitions": {"valence_offset_eV": "The film's valence edge less the substrate's.", "conduction_offset_eV": "The film's conduction edge less the substrate's.", "work_of_separation_J_per_m2": "The energy to part the interface into two relaxed slabs, with the film still strained.", "shortest_distance_across_A": "The shortest distance between an atom of the substrate and one of the film.", "interface_dipole_eV": "How far joining raises the film's levels against the substrate's, from where a common vacuum level puts them."}, "search": ["the learned potential PET-MAD, with D3's dispersion, relaxed 64 placings of 4 pairs of endings, and has a work of separation of 1.23 J/m² for this one", "GaP(111)B is made neutral by a partly filled outer plane, and ends, before relaxing and in 4 cells of its face, in Ga, P₄ at 2.4 Å", "TeO₂ ends, before relaxing and in one cell of its face, in O, Te₂ at 0.5 Å, O at 0.8 Å, O₂ at 1.7 Å (the cut goes through a plane of TeO₂, and leaves it partly filled, with O)", "TeO₂ is chiral, and the search may have laid it in either hand"], "other_endings": ["in the same DFT with TeO₂ ending in Te₂, O₂ at 0.4 Å, O₂ at 1.3 Å, O₂ at 2.0 Å (the cut goes through a plane of Te₄, and leaves it partly filled, with Te₂), which ranks 0.08 J/m² behind: valence offset −1.89 eV, conduction offset +0.02 eV, dipole −0.84 eV and work of separation 1.06 J/m², with a bare ionisation energy of 6.24 eV for TeO₂ and O–Ga nearest across (its joined cell's furthest atom, of Ga, moved 3.40 Å; less sure, for a field in a slab, states deep in a bare slab's gap, a rearranged joined cell, a rearranged bare slab and the start of a reaction or of mixing)", "in the same DFT with GaP ending in P₃, Ga₄ at 0.8 Å, which ranks 0.71 J/m² behind: valence offset −1.15 eV, conduction offset +0.76 eV, dipole −1.01 eV and work of separation 0.62 J/m², with a bare ionisation energy of 6.50 eV for GaP and O–P nearest across (its joined cell's furthest atom, of O, moved 1.58 Å; less sure, for a field in a slab, states deep in a bare slab's gap and a rearranged joined cell)"], "bonding": "shortest distance across 1.83 Å (O–Ga, the film's atom first); contacts within 1.17 times their covalent radii and 0.7 Å of both atoms' shortest: O–Ga 4.9 per nm² at 1.83–1.91 Å, Te–P 3.9 per nm² at 2.58–2.83 Å", "structure": {"cell_A": [[7.685, 0.0, 0.0], [0.0, 13.312, 0.0], [0.0, 0.0, 60.48]], "symbols": "Ga Ga Ga P P P P Ga Ga Ga Ga P P P P Ga Ga Ga Ga P P P P Ga Ga Ga Ga P P P P Ga Ga Ga Ga P P P P Ga Ga Ga Ga P P P P Ga Ga Ga Ga P P P P Ga Ga Ga Ga P P P P Ga Ga Ga Ga P P P P Ga Ga Ga Ga P P P P Ga Ga Ga Ga P P P P Ga Ga Ga Ga P P P P Ga Ga Ga Ga P P P P Ga Ga Ga Ga P P P P Ga Ga Ga Ga P P P P Ga Ga Ga Ga P P P P Ga O Te Te O O O O O O O Te Te Te Te O O O O O O O O Te Te Te Te O O O O O O O O Te Te Te Te O O O O O O O O Te Te Te Te O O O O O O O O Te Te Te Te O O O O O O O Te Te O O Te Te O O O O O O O Te Te Te Te O O O O O O O O Te Te Te Te O O O O O O O O Te Te Te Te O O O O O O O O Te Te Te Te O O O O O O O O Te Te Te Te O O O O O O O Te Te O", "substrate_atoms": 128, "positions_from_the_learned_potential_A": [[0.14, 4.36, 7.67], [1.92, 1.27, 7.67], [3.71, 4.36, 7.67], [4.05, 2.1, 7.77], [1.92, 5.79, 7.78], [7.47, 2.1, 7.77], [5.77, 5.55, 7.84], [1.92, 5.56, 10.17], [3.85, 2.22, 10.17], [5.77, 5.55, 10.25], [7.68, 2.22, 10.17], [5.77, 3.32, 10.99], [7.68, 0.01, 10.99], [1.92, 3.33, 10.98], [3.85, 0.01, 10.99], [0.0, 0.0, 13.34], [5.76, 3.33, 13.34], [3.84, 0.0, 13.34], [1.92, 3.33, 13.34], [0.0, 4.44, 14.12], [1.92, 1.11, 14.12], [3.84, 4.44, 14.12], [5.76, 1.11, 14.12], [1.92, 1.11, 16.47], [7.69, 4.44, 16.47], [5.76, 1.11, 16.47], [3.84, 4.44, 16.47], [1.92, 5.55, 17.26], [3.84, 2.22, 17.26], [5.76, 5.55, 17.26], [0.0, 2.22, 17.26], [3.84, 2.22, 19.61], [1.92, 5.55, 19.61], [7.69, 2.22, 19.61], [5.76, 5.55, 19.61], [0.0, 0.0, 20.4], [5.76, 3.33, 20.4], [3.84, 0.0, 20.4], [1.92, 3.33, 20.4], [5.76, 3.33, 22.75], [0.0, 0.0, 22.75], [1.92, 3.33, 22.75], [3.84, 0.0, 22.75], [1.92, 1.11, 23.53], [7.69, 4.44, 23.53], [5.76, 1.11, 23.53], [3.84, 4.44, 23.53], [0.04, 4.42, 25.88], [1.9, 1.1, 25.9], [3.85, 4.43, 25.88], [5.75, 1.08, 25.89], [3.83, 2.21, 26.63], [1.95, 5.55, 26.67], [7.65, 2.22, 26.71], [5.79, 5.56, 26.53], [1.97, 5.6, 29.02], [3.83, 2.13, 28.96], [5.85, 5.61, 28.82], [7.65, 2.25, 29.1], [5.67, 3.44, 29.76], [7.66, 0.06, 29.91], [1.92, 3.34, 29.73], [3.84, 0.06, 30.04], [4.72, 4.77, 31.5], [3.98, 11.01, 7.67], [5.76, 7.93, 7.67], [7.55, 11.02, 7.67], [0.21, 8.75, 7.77], [5.76, 12.45, 7.78], [3.63, 8.75, 7.77], [1.92, 12.2, 7.84], [5.77, 12.21, 10.17], [0.01, 8.87, 10.17], [1.92, 12.2, 10.25], [3.84, 8.87, 10.17], [1.92, 9.98, 10.99], [3.84, 6.66, 10.99], [5.77, 9.99, 10.98], [0.01, 6.66, 10.99], [3.84, 6.66, 13.34], [1.92, 9.98, 13.34], [7.69, 6.66, 13.34], [5.76, 9.98, 13.34], [3.84, 11.09, 14.12], [5.76, 7.77, 14.12], [0.0, 11.09, 14.12], [1.92, 7.77, 14.12], [5.76, 7.77, 16.47], [3.84, 11.09, 16.47], [1.92, 7.77, 16.47], [7.69, 11.09, 16.47], [5.76, 12.2, 17.26], [7.69, 8.87, 17.26], [1.92, 12.2, 17.26], [3.84, 8.87, 17.26], [0.0, 8.87, 19.61], [5.76, 12.2, 19.61], [3.84, 8.87, 19.61], [1.92, 12.2, 19.61], [3.84, 6.66, 20.4], [1.92, 9.98, 20.4], [7.69, 6.66, 20.4], [5.76, 9.98, 20.4], [1.92, 9.98, 22.75], [3.84, 6.66, 22.75], [5.76, 9.98, 22.75], [0.0, 6.66, 22.75], [5.76, 7.77, 23.53], [3.84, 11.09, 23.53], [1.92, 7.77, 23.53], [7.69, 11.09, 23.53], [3.84, 11.1, 25.92], [5.77, 7.78, 25.86], [7.68, 11.12, 25.9], [1.92, 7.76, 25.9], [7.67, 8.89, 26.65], [5.76, 12.19, 26.73], [3.85, 8.85, 26.7], [1.92, 12.2, 26.7], [5.69, 12.29, 29.13], [7.66, 8.85, 28.99], [1.98, 12.36, 29.08], [3.9, 8.84, 29.06], [1.9, 9.96, 29.71], [3.96, 6.53, 29.93], [5.78, 9.97, 29.93], [0.02, 6.69, 29.81], [5.22, 9.86, 32.25], [6.99, 0.11, 52.81], [6.33, 1.62, 52.08], [4.06, 5.69, 51.98], [4.48, 0.94, 51.77], [5.29, 4.86, 50.86], [2.53, 12.38, 50.91], [1.75, 2.33, 50.09], [6.59, 1.4, 50.18], [7.34, 3.92, 49.36], [0.68, 13.2, 49.08], [0.37, 1.96, 48.94], [5.99, 5.1, 48.8], [2.12, 12.02, 48.84], [4.04, 1.92, 48.65], [3.56, 13.19, 48.43], [4.53, 3.95, 48.34], [5.46, 1.5, 47.44], [2.62, 2.28, 47.44], [1.7, 12.22, 46.75], [6.53, 4.73, 46.8], [7.41, 0.54, 45.86], [0.76, 3.14, 45.85], [0.24, 5.17, 45.6], [6.01, 1.72, 45.41], [2.16, 1.96, 45.41], [4.08, 5.17, 45.26], [3.61, 3.14, 45.04], [4.56, 0.55, 45.04], [5.52, 4.81, 44.08], [2.65, 12.18, 44.09], [1.67, 2.32, 43.39], [6.5, 1.35, 43.38], [7.41, 3.87, 42.49], [0.76, 13.12, 42.49], [0.24, 1.84, 42.23], [6.01, 5.05, 42.05], [2.16, 11.95, 42.04], [4.08, 1.85, 41.89], [3.61, 13.12, 41.67], [4.56, 3.87, 41.68], [5.52, 1.49, 40.72], [2.65, 2.2, 40.72], [1.67, 12.31, 40.02], [6.5, 4.68, 40.01], [7.41, 0.54, 39.13], [0.76, 3.14, 39.12], [0.24, 5.17, 38.86], [6.01, 1.72, 38.68], [2.16, 1.96, 38.68], [4.08, 5.17, 38.52], [3.61, 3.14, 38.3], [4.56, 0.55, 38.31], [5.62, 4.82, 37.38], [2.69, 12.18, 37.3], [1.54, 2.38, 36.69], [6.47, 1.45, 36.67], [7.36, 3.9, 35.47], [0.75, 13.15, 35.96], [0.22, 1.78, 35.45], [5.86, 5.02, 35.39], [2.06, 11.94, 35.3], [4.18, 1.7, 35.25], [3.52, 13.02, 34.82], [4.46, 3.83, 35.12], [5.48, 1.43, 34.0], [2.6, 2.16, 34.19], [1.07, 12.53, 33.41], [6.11, 5.05, 32.79], [0.71, 3.07, 32.81], [0.2, 4.87, 32.01], [2.43, 2.38, 32.21], [3.34, 4.05, 32.46], [6.99, 6.77, 52.81], [6.33, 8.27, 52.08], [4.06, 12.35, 51.98], [4.48, 7.59, 51.77], [5.29, 11.52, 50.86], [2.53, 5.72, 50.91], [1.75, 8.98, 50.09], [6.59, 8.05, 50.18], [7.34, 10.58, 49.36], [0.68, 6.54, 49.08], [0.37, 8.61, 48.94], [5.99, 11.76, 48.8], [2.12, 5.37, 48.84], [4.04, 8.58, 48.65], [3.56, 6.54, 48.43], [4.53, 10.6, 48.34], [5.46, 8.15, 47.44], [2.62, 8.93, 47.44], [1.7, 5.57, 46.75], [6.53, 11.39, 46.8], [7.41, 7.2, 45.86], [0.76, 9.8, 45.85], [0.24, 11.83, 45.6], [6.01, 8.38, 45.41], [2.16, 8.62, 45.41], [4.08, 11.83, 45.26], [3.61, 9.8, 45.04], [4.56, 7.2, 45.04], [5.52, 11.47, 44.08], [2.65, 5.53, 44.09], [1.67, 8.98, 43.39], [6.5, 8.01, 43.38], [7.41, 10.52, 42.49], [0.76, 6.47, 42.49], [0.24, 8.5, 42.23], [6.01, 11.71, 42.05], [2.16, 5.29, 42.04], [4.08, 8.5, 41.89], [3.61, 6.47, 41.67], [4.56, 10.53, 41.68], [5.52, 8.14, 40.72], [2.65, 8.85, 40.72], [1.67, 5.65, 40.02], [6.5, 11.34, 40.01], [7.41, 7.2, 39.13], [0.76, 9.8, 39.12], [0.24, 11.83, 38.86], [6.01, 8.38, 38.68], [2.16, 8.62, 38.68], [4.08, 11.83, 38.52], [3.61, 9.8, 38.3], [4.56, 7.2, 38.31], [5.54, 11.47, 37.32], [2.8, 5.54, 37.19], [1.61, 9.04, 36.68], [6.5, 8.05, 36.64], [7.34, 10.52, 35.56], [0.87, 6.52, 35.92], [0.27, 8.44, 35.47], [5.88, 11.68, 35.33], [2.12, 5.29, 35.17], [4.1, 8.41, 35.0], [3.57, 6.4, 34.6], [4.47, 10.47, 35.01], [5.2, 8.38, 33.43], [2.45, 8.8, 34.17], [1.04, 5.9, 33.36], [6.2, 11.31, 32.99], [0.58, 9.65, 32.73], [0.22, 11.57, 32.04], [2.18, 8.84, 32.03], [3.42, 10.29, 32.22]], "relaxed_positions_A": [[0.14, 4.36, 7.67], [1.92, 1.27, 7.67], [3.71, 4.36, 7.67], [4.05, 2.1, 7.77], [1.92, 5.79, 7.78], [7.47, 2.1, 7.77], [5.77, 5.55, 7.84], [1.92, 5.56, 10.17], [3.85, 2.22, 10.17], [5.77, 5.55, 10.25], [7.68, 2.22, 10.17], [5.77, 3.32, 10.99], [7.68, 0.01, 10.99], [1.92, 3.33, 10.98], [3.85, 0.01, 10.99], [0.0, 0.0, 13.34], [5.76, 3.33, 13.34], [3.84, 0.0, 13.34], [1.92, 3.33, 13.34], [0.0, 4.44, 14.12], [1.92, 1.11, 14.12], [3.84, 4.44, 14.12], [5.76, 1.11, 14.12], [1.92, 1.11, 16.47], [7.69, 4.44, 16.47], [5.76, 1.11, 16.47], [3.84, 4.44, 16.47], [1.92, 5.55, 17.26], [3.84, 2.22, 17.26], [5.76, 5.55, 17.26], [0.0, 2.22, 17.26], [3.84, 2.22, 19.61], [1.92, 5.55, 19.61], [7.69, 2.22, 19.61], [5.76, 5.55, 19.61], [0.0, 0.0, 20.4], [5.76, 3.33, 20.4], [3.84, 0.0, 20.4], [1.92, 3.33, 20.4], [5.76, 3.33, 22.75], [0.0, 0.0, 22.75], [1.92, 3.33, 22.75], [3.84, 0.0, 22.75], [1.92, 1.11, 23.53], [7.69, 4.44, 23.53], [5.76, 1.11, 23.53], [3.84, 4.44, 23.53], [0.03, 4.42, 25.88], [1.9, 1.1, 25.9], [3.84, 4.43, 25.88], [5.76, 1.08, 25.89], [3.84, 2.21, 26.63], [1.94, 5.55, 26.69], [7.65, 2.21, 26.71], [5.78, 5.56, 26.55], [1.96, 5.6, 29.05], [3.83, 2.12, 28.97], [5.84, 5.61, 28.85], [7.64, 2.25, 29.09], [5.67, 3.44, 29.77], [7.64, 0.08, 29.94], [1.92, 3.32, 29.73], [3.84, 0.06, 30.08], [4.72, 4.75, 31.54], [3.98, 11.01, 7.67], [5.76, 7.93, 7.67], [7.55, 11.02, 7.67], [0.21, 8.75, 7.77], [5.76, 12.45, 7.78], [3.63, 8.75, 7.77], [1.92, 12.2, 7.84], [5.77, 12.21, 10.17], [0.01, 8.87, 10.17], [1.92, 12.2, 10.25], [3.84, 8.87, 10.17], [1.92, 9.98, 10.99], [3.84, 6.66, 10.99], [5.77, 9.99, 10.98], [0.01, 6.66, 10.99], [3.84, 6.66, 13.34], [1.92, 9.98, 13.34], [7.69, 6.66, 13.34], [5.76, 9.98, 13.34], [3.84, 11.09, 14.12], [5.76, 7.77, 14.12], [0.0, 11.09, 14.12], [1.92, 7.77, 14.12], [5.76, 7.77, 16.47], [3.84, 11.09, 16.47], [1.92, 7.77, 16.47], [7.69, 11.09, 16.47], [5.76, 12.2, 17.26], [7.69, 8.87, 17.26], [1.92, 12.2, 17.26], [3.84, 8.87, 17.26], [0.0, 8.87, 19.61], [5.76, 12.2, 19.61], [3.84, 8.87, 19.61], [1.92, 12.2, 19.61], [3.84, 6.66, 20.4], [1.92, 9.98, 20.4], [7.69, 6.66, 20.4], [5.76, 9.98, 20.4], [1.92, 9.98, 22.75], [3.84, 6.66, 22.75], [5.76, 9.98, 22.75], [0.0, 6.66, 22.75], [5.76, 7.77, 23.53], [3.84, 11.09, 23.53], [1.92, 7.77, 23.53], [7.69, 11.09, 23.53], [3.84, 11.1, 25.92], [5.77, 7.78, 25.85], [7.67, 11.12, 25.9], [1.91, 7.76, 25.89], [7.67, 8.89, 26.65], [5.76, 12.19, 26.74], [3.85, 8.85, 26.7], [1.91, 12.2, 26.73], [5.68, 12.29, 29.13], [7.66, 8.86, 29.0], [1.97, 12.37, 29.1], [3.9, 8.82, 29.05], [1.91, 9.97, 29.7], [3.96, 6.53, 29.96], [5.77, 9.97, 29.92], [0.01, 6.7, 29.86], [5.23, 9.9, 32.25], [7.0, 0.13, 52.8], [6.33, 1.63, 52.07], [4.06, 5.71, 51.97], [4.49, 0.95, 51.77], [5.29, 4.88, 50.85], [2.54, 12.39, 50.91], [1.75, 2.34, 50.08], [6.6, 1.41, 50.17], [7.34, 3.94, 49.35], [0.68, 13.21, 49.07], [0.38, 1.97, 48.94], [5.99, 5.12, 48.79], [2.13, 12.04, 48.83], [4.05, 1.93, 48.64], [3.57, 13.21, 48.43], [4.54, 3.96, 48.34], [5.46, 1.51, 47.44], [2.63, 2.29, 47.43], [1.71, 12.24, 46.74], [6.54, 4.75, 46.8], [7.42, 0.55, 45.86], [0.76, 3.16, 45.85], [0.25, 5.18, 45.59], [6.02, 1.74, 45.41], [2.17, 1.98, 45.41], [4.09, 5.19, 45.25], [3.62, 3.16, 45.03], [4.57, 0.56, 45.04], [5.53, 4.83, 44.08], [2.65, 12.2, 44.08], [1.68, 2.34, 43.38], [6.5, 1.37, 43.38], [7.42, 3.88, 42.49], [0.76, 13.14, 42.48], [0.25, 1.86, 42.22], [6.02, 5.07, 42.04], [2.17, 11.96, 42.04], [4.09, 1.86, 41.89], [3.62, 13.14, 41.67], [4.57, 3.89, 41.67], [5.53, 1.5, 40.71], [2.65, 2.21, 40.71], [1.68, 12.32, 40.01], [6.5, 4.7, 40.01], [7.42, 0.55, 39.12], [0.76, 3.16, 39.12], [0.25, 5.18, 38.86], [6.02, 1.74, 38.67], [2.17, 1.98, 38.67], [4.09, 5.19, 38.52], [3.62, 3.16, 38.3], [4.57, 0.56, 38.3], [5.63, 4.83, 37.4], [2.7, 12.19, 37.3], [1.55, 2.38, 36.71], [6.49, 1.46, 36.68], [7.36, 3.91, 35.51], [0.76, 13.17, 35.95], [0.24, 1.8, 35.47], [5.88, 5.03, 35.42], [2.07, 11.96, 35.29], [4.18, 1.73, 35.24], [3.53, 13.04, 34.82], [4.49, 3.84, 35.14], [5.49, 1.47, 34.01], [2.61, 2.17, 34.21], [1.1, 12.55, 33.39], [6.12, 5.04, 32.82], [0.67, 3.08, 32.83], [0.19, 4.89, 32.03], [2.36, 2.38, 32.2], [3.35, 3.99, 32.48], [7.0, 6.78, 52.8], [6.33, 8.29, 52.07], [4.06, 12.36, 51.97], [4.49, 7.61, 51.77], [5.29, 11.53, 50.85], [2.54, 5.74, 50.91], [1.75, 9.0, 50.08], [6.6, 8.07, 50.17], [7.34, 10.59, 49.35], [0.68, 6.56, 49.07], [0.38, 8.63, 48.94], [5.99, 11.77, 48.79], [2.13, 5.38, 48.83], [4.05, 8.59, 48.64], [3.57, 6.55, 48.43], [4.54, 10.62, 48.34], [5.46, 8.17, 47.44], [2.63, 8.95, 47.43], [1.71, 5.58, 46.74], [6.54, 11.4, 46.8], [7.42, 7.21, 45.86], [0.76, 9.81, 45.85], [0.25, 11.84, 45.59], [6.02, 8.39, 45.41], [2.17, 8.63, 45.41], [4.09, 11.84, 45.25], [3.62, 9.81, 45.03], [4.57, 7.22, 45.04], [5.53, 11.48, 44.08], [2.65, 5.54, 44.08], [1.68, 8.99, 43.38], [6.5, 8.02, 43.38], [7.42, 10.54, 42.49], [0.76, 6.48, 42.48], [0.25, 8.51, 42.22], [6.02, 11.72, 42.04], [2.17, 5.3, 42.04], [4.09, 8.52, 41.89], [3.62, 6.48, 41.67], [4.57, 10.54, 41.67], [5.53, 8.16, 40.71], [2.65, 8.87, 40.71], [1.68, 5.67, 40.01], [6.5, 11.35, 40.01], [7.42, 7.21, 39.12], [0.76, 9.81, 39.12], [0.25, 11.84, 38.86], [6.02, 8.39, 38.67], [2.17, 8.63, 38.67], [4.09, 11.84, 38.52], [3.62, 9.81, 38.3], [4.57, 7.22, 38.3], [5.55, 11.48, 37.32], [2.82, 5.55, 37.2], [1.62, 9.06, 36.69], [6.53, 8.07, 36.65], [7.34, 10.54, 35.56], [0.89, 6.54, 35.9], [0.3, 8.46, 35.48], [5.89, 11.69, 35.34], [2.14, 5.32, 35.15], [4.13, 8.43, 34.98], [3.58, 6.41, 34.59], [4.49, 10.48, 35.01], [5.22, 8.4, 33.42], [2.48, 8.82, 34.2], [1.07, 5.89, 33.34], [6.2, 11.37, 32.98], [0.6, 9.69, 32.76], [0.22, 11.61, 32.05], [2.18, 8.89, 32.03], [3.43, 10.31, 32.25]], "largest_force_eV_per_A": 0.054}, "notes_on_the_results": {"warnings": ["Alone, the slab of GaP has states deep in its gap, as a face that isn't fully reconstructed does. Its bare levels, the dipole and the work may therefore be far from a real surface's, and so may the line-up where the crystals hardly bond.", "The slab of TeO₂ carries a field, by which its levels are put 0.18 eV lower at the interface than in its middle. The values are less sure for that.", "TeO₂'s bare levels, and so the dipole, are those of its partly filled plane, and may be far from a real surface's. So may the line-up, where the crystals hardly bond.", "The joined cell has rearranged, moving an atom of Ga in GaP by 3.2 Å and an atom of O in TeO₂ by 1.3 Å, and another search could end elsewhere.", "The crystals have begun to react or mix, and the values include that. These atoms have lost at least half of their shortest bonds to their own crystal, and are bonded to the other: 1 O of TeO₂ (from Te to Ga).", "Alone, the slab of GaP has rearranged, moving an atom of Ga by 2.5 Å. Its bare levels are that slab's, and the work is measured against it."]}, "run_times": ["structure search with the learned potential PET-MAD and D3 (272 atoms): 2,147 s on 16 vCPUs (AMD EPYC).", "r²SCAN+rVV10 potentials and edges of a bulk crystal in our DFT code, 2 runs (2 to 12 atoms): 3 to 5 s each on 16 vCPUs (AMD EPYC).", "HSE06 band edges of a bulk crystal in our DFT code, 2 runs (2 to 12 atoms): 8 to 10 s each on 16 vCPUs (AMD EPYC, Intel Xeon).", "r²SCAN+rVV10 relaxation of a slab in our DFT code, 7 runs (128 to 272 atoms): 170 to 1,503 s each on 16 vCPUs (Intel Xeon).", "r²SCAN+rVV10 single point of a slab in our DFT code, 3 runs (272 atoms): 282 to 501 s each on 60 vCPUs (AMD EPYC, Intel Xeon).", "r²SCAN+rVV10 single point of a slab in our DFT code, 4 runs (128 to 144 atoms): 74 to 105 s each on 16 vCPUs (AMD EPYC)."]}